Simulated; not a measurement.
{"film": "amorphous In–W–Zn oxide (In:W:Zn = 3:1:2)", "defect": "an oxygen vacancy", "series": "Oxygen vacancies in amorphous In–W–Zn oxide (In:W:Zn = 3:1:2), from site to site", "method": "Plane-wave PAW DFT in our DFT code, at the one k-point (¼, ¼, ¼) and at the film's own fixed lattice. r²SCAN found the structures, with the middle of a smooth cutoff at 330 eV in the searches and then at 540 eV. HSE06, DD-PBE0 and HISS are single points at those structures, at 510 eV. DD-PBE0 has 1/ε∞ = 0.254 of exact exchange, by the film's calculated ε∞, and HISS is a double range-separated hybrid. An even number of electrons was relaxed without spin, and then tested for a lower magnetic state in r²SCAN, but in the hybrids' single points only at saddles with a narrow gap, and where W has about a fifth or more of r²SCAN's highest filled level. \"HSE06, relaxed\" is no single point, but has each structure converged again in HSE06. At each charge DFT relaxed starting structures about the site, and for a full shell that stayed there a learned potential proposed more. The lowest form at the site was taken, which needn't be the lowest in the cell. Where hops were searched, it then settled, step by step, into any lower minimum that it reaches with its electrons kept, either over less than 0.2 eV or, if that minimum is no hop away, by a way no higher than its lowest hop. Values are for the settled form unless they say otherwise. No search was made for single electrons on one or two W ions, which r²SCAN may not hold. A vacancy lies at that O site of the perfect film which is left over when all O are matched to those by the least movement, so it can move while trapped electrons stay on some of the same metals. An ionised one often settles at another site, and its main level then includes that move. Annealing, which wasn't done, would let an ionised one find lower sites and the glass close up further about it, and so raise its levels. Where no other start held two electrons, some moved metals or an O by 1 to 3 Å to make room for them, and how fast such a form arises is unknown. A hop moves an O or H by over 1.5 Å to another site, or changes what an H is bonded to. It keeps any trapped electrons at every minimum and saddle on its way, and in r²SCAN has a barrier back of at least 0.15 eV. Its barrier is r²SCAN's highest saddle over the start, with no zero-point energy or correction for images. Where it has several, those within 0.1 eV of that one were tested too, and some lower ones, as where its prefactor is large. Its rate adds the waiting time over any of them that lengthens the wait by a quarter or more in some method. An untested one may still be the slowest. A rate is along that one way, and counts no time in any minimum but the start. A hop's end may fall further. A single hop may be undone, so these aren't the activation energies of diffusion. Climbing-image nudged elastic bands (NEBs) ran towards the likeliest neighbouring minima. A saddle was sought at each hump, and any that converged was relaxed down both sides, until saddles, or NEBs with no hump, joined the two ends, or a few rounds had run. The lowest hops found are given, with each sort of end in turn. Rates are from harmonic transition-state theory with quantum modes and no thermal expansion, times Skodje and Truhlar's tunnelling factor for a parabolic barrier. A prefactor is one saddle's rate divided by exp(−barrier/kT), so it includes the zero-point energy, which the barrier leaves out. Every method's rate has r²SCAN's prefactor, in which any other mode within 15 cm⁻¹ of zero counts as 15. The modes are the whole cell's, at the lower cutoff. Structures and charges are r²SCAN's. A metal counts as bonded to O and to H within 2.65 and 2.45 Å for In, 2.55 and 2.25 Å for W and 2.5 and 2.25 Å for Zn. A bond to O is broken or made if it passes that by 0.15 Å on both sides. Coordinates are in Å from the O, the vacant site, the H or the middle of two H.", "film's_making": "The film is modelled by 6 cubic and periodic cells of 155 atoms, with no surface and no hydrogen of their own. They're fully oxidised (In at +3, W at +6, Zn at +2), so no cation dopes them, and they have no carriers. A learned potential cooled each from a melt, at 30 K/ps from 1,900 to 700 K, at no pressure. Its cations began mixed at random, and cells so small can't show whether they would separate. r²SCAN relaxed the cells to zero pressure, though a cube keeps a shear stress, mostly of 1 to 2 GPa, and aged them: it put a vacancy (neutral, and +2) or a proton at each O, or a hydride beside each metal atom, relaxed, undid that and relaxed again, and kept forms that were over 0.04 eV lower with no O–O or metal–metal bond. A wider search can still find lower ones. A sputtered or ALD film isn't made so, and its structure may differ.", "known_errors": "A random sample of defects was repeated, across some tens of amorphous oxides of In or Sn with various other cations. At the same structures, 55 r²SCAN barriers differed in VASP by 0.04 eV (root mean square; 5% of their mean). Against the RPA at the same structures, 227 barriers differed by 14% of their mean in r²SCAN, 8% in HSE06, 7% in DD-PBE0 and 18% in HISS (root mean squares). On average r²SCAN's were 7% lower, and HISS's 7% higher. The following tests are of the same methods in amorphous In–Ga–Zn oxides, and not in this film. At 34 sites r²SCAN's search was repeated with twice the effort and another seed. Of their 50 lowest barriers, 37 stayed within 0.05 eV. The rest moved by a median of 24%, and three several-fold, mostly as the defect began in another form. At the full cutoff and with opposite finite differences, 12 hops' r²SCAN prefactors moved by 0.08 of a decade (root mean square; 20%), but the harmonic approximation itself wasn't tested. Converged again in cells eight times as large, in r²SCAN at the lower cutoff, 61 barriers moved by 0.10 eV (root mean square; 12% of their mean), and most where the defect rearranges the film widely. Nine more had saddles whose filled level lay over r²SCAN's conduction edge or within 0.3 eV of it, and at least four of those ionised. Even with their electrons kept at the defect, the nine fell by 25% on average (17% in HSE06 at those structures), and two by over 75%. ", "lab_check": "Nothing that this method gives for defects in this film has been checked against measurements. Against six measured amorphous oxides with Sn or Mg, HSE06's gaps were on average 31% too narrow, and HISS's and DD-PBE0's 12 and 15% off (root mean squares). What follows is of the same method in oxides of In, Ga and Zn alone. We found no measured barrier or rate that is known to be this defect's, so these values are unchecked. Models of films' anneals and transistors' drift that were built on like calculations have missed their tests against measurements.", "cell": {"atoms": "In30 W10 Zn20 O95", "side_Å": 12.55, "film's_density_g/cm³": 6.67}, "site": "cell 6, site 151 (In2WZn), an O that was chosen at random, apart from its cell's others", "charges": [{"charge": "+2", "start": {"vacant_O_site_in_the_perfect_film,_which_isn't_the_chosen_one": {"its_metals_(and_how_many_O_each_has)": "W at 1.89 Å (6 O), Zn at 2.10 Å (5 O), In at 2.33 Å (5 O)", "Bader_charge_e": -1.21, "electron's_potential_energy_over_the_mean_at_O_eV": 0.29}}, "search": "20 relaxations at neighbouring places, 49 NEBs and 54 saddles", "hops": [{"hop": "the vacancy moves", "saddles_on_the_way": 2, "at_the_highest": "a rearrangement on the way", "film's_change": {"furthest_move": "O by 1.85 Å", "move_over_0.5_Å": "3 O, 1 In and 1 Zn", "bonds_broken": "2 In–O and 3 Zn–O", "bonds_made": "3 In–O and 2 Zn–O"}, "saddle": {"its_unstable_mode_moves_most": "O", "moving_O's_metals": "W at 1.79 Å (5 O), In at 2.46 Å (7 O)", "atoms_within_3.5_Å_of_the_moving_O_xyz": "O 0.00 0.00 0.00; W 0.43 0.41 1.68; In 1.93 -0.76 -1.32; O 2.12 -0.53 1.28; O -1.31 1.06 2.04; O 0.39 -1.94 -1.96; Zn -2.42 -1.44 0.47; O -2.91 0.49 -0.12; Zn -1.25 -1.10 -2.51; O -1.21 0.85 -2.67; O 1.33 1.98 1.94; O 0.30 -0.56 3.23; O 1.93 0.93 -2.66; Zn -2.52 1.71 -1.63", "imaginary_wavenumber_cm⁻¹": 76}, "end": {"metals_about_the_emptied_site": "WZn"}, "end_over_the_start_eV": {"r²SCAN": -0.09, "HSE06": -0.16, "DD-PBE0": -0.16, "HISS": -0.2, "HSE06, relaxed": -0.16}, "barrier_eV": {"r²SCAN": 0.31, "HSE06": 0.31, "DD-PBE0": 0.32, "HISS": 0.36, "HSE06, relaxed": 0.32}, "barrier's_range_across_methods": {"eV": 0.05, "percent_of_their_mean": 16}, "zero-point_change_eV": -0.03, "other_saddles_that_slow_it": [{"over_r²SCAN's_highest_eV": {"r²SCAN": -0.03, "HSE06": -0.05, "DD-PBE0": -0.05, "HISS": -0.07}, "imaginary_wavenumber_cm⁻¹": 24, "zero-point_change_eV": -0.01, "prefactor_THz": {"100 °C": 2.0, "250 °C": 1.9, "400 °C": 1.9}}], "rates": {"100 °C": {"prefactor_THz": 6.2, "log10_of_the_rate_per_second": {"r²SCAN": 8.2, "HSE06": 8.3, "DD-PBE0": 8.3, "HISS": 7.8, "HSE06, relaxed": 8.2}, "range_in_decades": 0.5}, "250 °C": {"prefactor_THz": 5.7, "log10_of_the_rate_per_second": {"r²SCAN": 9.3, "HSE06": 9.4, "DD-PBE0": 9.4, "HISS": 9.1, "HSE06, relaxed": 9.3}, "range_in_decades": 0.4}, "400 °C": {"prefactor_THz": 5.5, "log10_of_the_rate_per_second": {"r²SCAN": 10.0, "HSE06": 10.0, "DD-PBE0": 10.0, "HISS": 9.8, "HSE06, relaxed": 10.0}, "range_in_decades": 0.3}}, "notes": ["Its rates count the other saddle given too, while the barrier and the prefactor beside them are those of r²SCAN's highest alone. A height over it is from single points at both saddles, as the search left them, with spin tested only at a narrow gap. Relaxed HSE06 takes HSE06's."]}, {"hop": "the vacancy moves", "saddles_on_the_way": 2, "at_the_highest": "a rearrangement on the way", "film's_change": {"furthest_move": "O by 1.68 Å", "move_over_0.5_Å": "3 O, 1 Zn and 1 In", "bonds_broken": "2 In–O and 2 Zn–O", "bonds_made": "2 In–O and 2 Zn–O"}, "saddle": {"its_unstable_mode_moves_most": "O", "moving_O's_metals": "Zn at 1.91 Å (4 O), Zn at 1.97 Å (5 O), Zn at 1.97 Å (4 O)", "atoms_within_3.5_Å_of_the_moving_O_xyz": "O 0.00 0.00 0.00; Zn 0.03 1.57 -1.09; Zn -0.77 -1.78 -0.37; Zn -0.04 -0.32 1.95; O -0.02 -2.28 1.56; O -1.85 0.41 2.15; O -0.95 -1.38 -2.34; In 2.88 0.14 -0.37; O 1.99 2.02 -0.69; In -2.97 0.66 0.32; O 0.92 -2.71 -1.21; O -0.19 3.25 -0.02; O -0.30 1.41 -2.96; O 0.67 2.44 2.33"}, "end": {"metals_about_the_emptied_site": "InWZn"}, "end_over_the_start_eV": {"r²SCAN": 0.31, "HSE06": 0.33, "DD-PBE0": 0.33, "HISS": 0.41, "HSE06, relaxed": 0.35}, "barrier_eV": {"r²SCAN": 0.58, "HSE06": 0.6, "DD-PBE0": 0.61, "HISS": 0.66, "HSE06, relaxed": 0.61}, "barrier's_range_across_methods": {"eV": 0.08, "percent_of_their_mean": 13}, "notes": ["It has no rates, as the start or the saddle has another imaginary mode, or the saddle none."]}, {"hop": "the vacancy moves", "saddles_on_the_way": 1, "film's_change": {"furthest_move": "O by 1.87 Å", "move_over_0.5_Å": "2 O, 2 Zn and 1 In", "bonds_broken": "2 In–O, 2 W–O and 1 Zn–O", "bonds_made": "2 Zn–O"}, "saddle": {"its_unstable_mode_moves_most": "O", "moving_O's_metals": "Zn at 1.86 Å (4 O), In at 2.03 Å (5 O)", "atoms_within_3.5_Å_of_the_moving_O_xyz": "O 0.00 0.00 0.00; Zn 0.19 0.93 1.60; In -0.38 -0.02 -2.00; O 1.48 -1.29 -1.95; O -0.24 2.98 0.11; Zn -2.89 -0.47 -0.64; O 0.69 -0.45 2.93; O -1.95 -1.43 -2.08; W -0.26 -2.05 2.48; W 1.56 2.88 -0.26; O -1.39 1.66 2.49; O 1.15 2.43 -2.00; O -3.13 1.22 0.43; O 1.72 2.38 1.69; O 1.37 -2.67 1.59; In 3.13 -0.13 -1.31; O -1.11 -2.99 1.21; In 1.48 -3.03 -0.65; O 3.03 1.71 -0.28", "imaginary_wavenumber_cm⁻¹": 111}, "end": {"metals_about_the_emptied_site": "In2WZn"}, "end_over_the_start_eV": {"r²SCAN": 0.78, "HSE06": 0.7, "DD-PBE0": 0.7, "HISS": 0.64, "HSE06, relaxed": 0.67}, "barrier_eV": {"r²SCAN": 0.97, "HSE06": 0.92, "DD-PBE0": 0.92, "HISS": 0.84, "HSE06, relaxed": 0.92}, "barrier's_range_across_methods": {"eV": 0.13, "percent_of_their_mean": 15}, "zero-point_change_eV": 0.04, "rates": {"100 °C": {"prefactor_THz": 3.9, "log10_of_the_rate_per_second": {"r²SCAN": -0.6, "HSE06": 0.2, "DD-PBE0": 0.2, "HISS": 1.2, "HSE06, relaxed": 0.2}, "range_in_decades": 1.8}, "250 °C": {"prefactor_THz": 5.0, "log10_of_the_rate_per_second": {"r²SCAN": 3.3, "HSE06": 3.8, "DD-PBE0": 3.8, "HISS": 4.6, "HSE06, relaxed": 3.9}, "range_in_decades": 1.3}, "400 °C": {"prefactor_THz": 5.6, "log10_of_the_rate_per_second": {"r²SCAN": 5.5, "HSE06": 5.9, "DD-PBE0": 5.9, "HISS": 6.5, "HSE06, relaxed": 5.9}, "range_in_decades": 1.0}}}], "notes": ["It also shifts to and from a neighbouring place, over less than 0.2 eV and with too low a barrier back to count as a hop."]}, {"charge": "0", "start": {"vacant_O_site_in_the_perfect_film": {"its_metals_(and_how_many_O_each_has)": "Zn at 2.01 Å (4 O), In at 2.16 Å (5 O), W at 2.22 Å (6 O), In at 2.49 Å (6 O)", "Bader_charge_e": -1.29, "electron's_potential_energy_over_the_mean_at_O_eV": 0.02}, "trapped_electrons": {"of_the_highest_filled_level": "In with 3 O has 26% (and gains 0.84 e), Zn with 3 O has 16% (and gains 0.33 e)", "closest_of_those_metals": "In–Zn at 2.63 Å, against 3.24 in the perfect film"}}, "search": "15 relaxations at neighbouring places, 23 NEBs and 26 saddles", "ionising": "It can give electrons to the conduction band. In r²SCAN the lowest such way found has its top 1.22 eV over the start. That is only an upper bound, and has no rate, since the band lies well over its true edge at this k-point. That way is lower than any hop that was found at this charge, so in r²SCAN it would probably ionise first.", "hops": [{"hop": "the vacancy moves", "saddles_on_the_way": 2, "at_the_highest": "a rearrangement on the way", "film's_change": {"furthest_move": "O by 2.26 Å", "move_over_0.5_Å": "10 O, 6 In, 2 Zn and 2 W", "bonds_broken": "8 In–O and 4 Zn–O", "bonds_made": "6 In–O and 9 Zn–O"}, "saddle": {"its_unstable_mode_moves_most": "O", "moving_O's_metals": "W at 2.09 Å (5 O), In at 2.14 Å (5 O), In at 2.23 Å (6 O), In at 2.49 Å (5 O)", "atoms_within_3.5_Å_of_the_moving_O_xyz": "O 0.00 0.00 0.00; W -1.47 1.48 -0.15; In -0.45 -0.31 2.07; In 1.82 1.11 -0.64; In 0.13 -1.96 -1.53; O 2.18 -1.30 -0.48; O -1.78 0.69 -1.81; O -0.03 2.46 -0.99; O -2.44 0.42 0.99; O 1.02 -1.63 2.79; O -1.65 -2.07 2.13; O 1.63 1.09 -2.78; O 1.89 2.72 0.91", "imaginary_wavenumber_cm⁻¹": 192}, "end": {"trapped_electrons": {"of_the_highest_filled_level": "In with 4 O has 35% (and gains 0.93 e), In with 6 O has 5% (and gains 0.12 e)", "closest_of_those_metals": "In–In at 3.51 Å, against 4.03 in the perfect film"}, "metals_about_the_emptied_site": "In2W"}, "end_over_the_start_eV": {"r²SCAN": 0.62, "HSE06": 0.84, "DD-PBE0": 0.86, "HISS": 1.18}, "barrier_eV": {"r²SCAN": 1.48, "HSE06": 1.76, "DD-PBE0": 1.81, "HISS": 2.12}, "barrier's_range_across_methods": {"eV": 0.64, "percent_of_their_mean": 36}, "zero-point_change_eV": -0.14, "rates": {"100 °C": {"prefactor_THz": 3300.0, "log10_of_the_rate_per_second": {"r²SCAN": -4.5, "HSE06": -8.2, "DD-PBE0": -9.0, "HISS": -13.2}, "range_in_decades": 8.7}, "250 °C": {"prefactor_THz": 1900.0, "log10_of_the_rate_per_second": {"r²SCAN": 1.0, "HSE06": -1.7, "DD-PBE0": -2.2, "HISS": -5.2}, "range_in_decades": 6.2}, "400 °C": {"prefactor_THz": 1500.0, "log10_of_the_rate_per_second": {"r²SCAN": 4.1, "HSE06": 2.0, "DD-PBE0": 1.6, "HISS": -0.7}, "range_in_decades": 4.8}}, "notes": ["At the saddle, in HISS, two electrons are unpaired, though the structure was found without spin.", "Its prefactor is unusually large, as the modes are much softer at the saddle. The harmonic rate may be too high, or another of its saddles may limit it."]}], "notes": ["The search went on past any minimum in which its electrons stayed on the same two metals, or in the same lone pair of a Sn, Sb or Ge, and counted that as its own site.", "At the start, relaxing in HSE06 led to another structure, with a move of 0.7 Å, so that has no value."]}], "note_on_the_runs": "A run of rough relaxations has up to four, with the time of all and the steps of the longest.", "run_times": ["rough r²SCAN relaxations of a search, in our DFT code, 11 runs (154 atoms): 441 to 1,350 s each on 4 vCPUs (AMD EPYC, AMD EPYC 9755, Intel Xeon).", "rough r²SCAN bands, with their saddles and descents, in our DFT code, 72 runs (154 atoms): 201 to 6,261 s each on 4 vCPUs (AMD EPYC, AMD EPYC 9755, Intel Xeon).", "r²SCAN saddle search and single point, in our DFT code, 5 runs (154 atoms): 250 to 1,311 s each on 8 vCPUs (AMD EPYC, Intel Xeon).", "single points in HSE06, DD-PBE0, HISS, with the search for lower states, in our DFT code, 8 runs (154 atoms): 40 to 207 s each on one H100.", "HSE06 saddle search and single point, in our DFT code, 3 runs (154 atoms): 28 to 36 s each on one H100.", "r²SCAN relaxation and single point, in our DFT code, 4 runs (154 atoms): 192 to 627 s each on 8 vCPUs (AMD EPYC, Intel Xeon).", "HSE06 relaxation and single point, in our DFT code, 4 runs (154 atoms): 25 to 35 s each on one H100.", "the whole cell's rough r²SCAN force constants, by finite differences, in our DFT code, 8 runs (154 atoms): 144 to 202 s each on one H100.", "HSE06 saddle search and single point, in our DFT code (154 atoms): 1,535 s on 16 vCPUs (AMD EPYC).", "single points in r²SCAN, HSE06, DD-PBE0, HISS, with the search for lower states, in our DFT code, 5 runs (154 atoms): 45 to 219 s each on one H100."]}